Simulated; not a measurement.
{"formula": "CaSeO3·6H2O", "space_group": "R3", "property": "effective masses", "method": {"name": "r²SCAN+rVV10 without spin–orbit coupling or phonons, as the bare bands' conductivity masses, averaged over each edge's carriers at 300 K", "program": "The DFT code and BoltzTraP2 26.3.1"}, "notes": ["A carrier's mass is the harmonic mean over directions.", "The distance to the next band is the least at one k-point, among the states within 0.1 eV of the edge.", "Values are capped at 50 mₑ. A heavier mass is only rough, and the interpolation's noise can make it far too light.", "Coordinates of k are in the reciprocal axes of the conventional cell.", "The remaining notes are on the crystal's structure and ground state.", "In a crystal of molecules, the gap in r²SCAN+rVV10 was typically 35 to 45% narrower than by G₀W₀ in our tests."], "caution": "Some of these results are doubtful; see the notes after them.", "values": {"electron_mass_mₑ": 3.4, "electron_masses_by_direction_mₑ": {"in the ab plane": 5.7, "along c": 1.9}, "electron_density_of_states_mass_mₑ": 6.9, "effective_density_of_conduction_states_at_300_K_per_cm3": 4.6e+20, "conduction_bottom_at": "zone-boundary point k = (0.5, 0.5, 0)", "distance_to_the_next_conduction_band_eV": 0.1, "hole_mass_mₑ": 27, "hole_masses_by_direction_mₑ": {"in the ab plane": "over 50", "along c": 10}, "hole_density_of_states_mass_mₑ": 27, "effective_density_of_valence_states_at_300_K_per_cm3": 3.5e+21, "valence_top_at": "near k = (0, 0, 0.6)", "distance_to_the_next_valence_band_eV": 0.42}, "structure": {"cell": {"a": 9.196, "c": 8.935}, "sites": [["Ca", "3a", 0, 0, -0.0072], ["H", "9b", 0.0096, 0.4055, 0.8103], ["H", "9b", 0.0157, 0.5548, 0.4994], ["H", "9b", 0.0233, 0.1881, 0.2687], ["H", "9b", 0.105, 0.7565, 0.4916], ["Se", "3a", 0, 0, 0.5354], ["O", "9b", 0.0043, 0.2007, 0.1606], ["O", "9b", 0.0064, 0.7897, 0.8579], ["O", "9b", 0.052, 0.1853, 0.4491]], "relaxed_in": "r²SCAN+rVV10", "starting_structure": "a guess, made by putting other elements into another crystal's structure, and relaxing or resizing it with learned potentials"}, "ground_state": {"method": "r²SCAN+rVV10", "program": "dft", "energy_above_hull_meV_per_atom": 5, "magnetic_order": "none"}, "notes_on_the_results": {"notes": ["Holes, whose edge lies at a point near k = (0, 0, 0.6): 170 mₑ in the ab plane and 9.96 along c, with a harmonic mean of 26.7. Their density-of-states mass, with all bands and valleys, is 27.1 mₑ. At the edge's own wavevector, the next band lies 0.53 eV lower. Among the states within 0.1 eV of the edge, that vertical distance falls to about 0.42 eV.", "HSE06 puts the valence top at zone-boundary point k = (0, 1, 0.5), so the holes' masses may differ from these."], "on_the_method": {"known_error": "We have no test on crystals of molecules or on bands as narrow as its electrons' and holes', whose masses depend strongly on the functional, and whose real carriers often hop as small polarons."}}, "run_times": {"this_property": ["r²SCAN+rVV10 single point with band energies, 5 runs (23 atoms, 54 k-points): from 9 s (bands at 50 k-points) to 36 s (bands at 320 k-points) on 16 vCPUs (Intel Xeon), summing to 99 s.", "r²SCAN+rVV10 single point with band energies (23 atoms, 54 k-points, bands at 1 k-point): 11 s on 4 vCPUs (Intel Xeon).", "BoltzTraP2, band interpolation and Boltzmann transport (23 atoms, 4 bands, 367 irreducible k-points): 4 s on 4 vCPUs (Intel Xeon).", "Together these used 27 vCPU-minutes."]}}